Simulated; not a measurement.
{"subject": "a clean grain boundary", "material": "WC (WC type)", "boundary": "(20-23) twin boundary", "method": "Plane-wave PAW DFT in our DFT code, at 0 K, without vibrations or spin–orbit coupling. The cell is a periodic bicrystal of 68 atoms, with two equivalent boundaries about 13 Å apart. r²SCAN relaxed its atoms (to 0.01 eV/Å, from a shaken start in place of the program's test for saddles) and its third vector, with the other two held at r²SCAN's bulk lattice. The boundary's energy is the bicrystal's excess over the perfect crystal, on the same k-points in the plane. The work of separation is the energy to part one boundary into two faces in 2 times its repeat, so it has no plastic work and no larger reconstruction. The faces are as the cut leaves them, and may keep part of the boundary. They may also be rough, or rebuild within that repeat as they relax. r²SCAN relaxed the faces on a coarser mesh, and their energy is on one as fine as the bicrystal's. Wherever its k-points in the plane aren't the bicrystal's, the work counts from a further single point of the bicrystal on them. The values in PBEsol and RPBE are single points on r²SCAN's structures, scaled evenly to each method's own bulk volume. The bicrystal's mesh has 128 k-points, a Gaussian smearing of 0.15 eV is extrapolated to none, and the smooth cutoff's middle is 450 eV in r²SCAN, 450 eV in PBEsol and 450 eV in RPBE. The search for lower electronic states was on for these energies.", "search": "Potentials only proposed the structures. 1,938 trials, many with annealing, varied the grains' slide and the boundary's number of atoms, in repeats of up to 2 coincidence cells, at the crystal's own composition. Most ran on the learned potential NEP89, and the learned potential PET-MAD ranked the best. The first two searches, which were independent, ended on the same energy. r²SCAN relaxed 3 candidates, and this is the lowest that ended soundly, or the simplest within 0.003 J/m² plus 0.7% of it. The cut is the weaker in r²SCAN of the two weakest that the potential found in 661 trials, in the boundary's own repeat and a larger one. It tried flat and wavy cuts, and others from annealing which side each atom goes to, on a fitted count of broken bonds.", "lab_check": "Our energies of conducting compounds' boundaries have no lab check, as we found no usable measurement.", "our_tests": "These are of samples from all our crystals. Of 62 boundaries searched again, about three times as long and from other seeds, 4 fell by 3 to 5% in energy and no other by over 1%. In 30, grains 1.7 times as thick changed the energy by 1.3% on average (at most 6.5%), and the excess volume by 0.03 Å (10% of its mean). Relaxing 13 again, with no symmetry and the program's own tolerances and test for saddles, left 12 within 0.5%, while one grain of the other transformed. On six, VASP's r²SCAN was within 3% of our DFT code's in the work of separation, and in the energy within 4%, or 0.003 J/m² for a twin of 0.02.", "doubts": ["Its work of separation is an upper bound, as a larger repeat or a further search may find a weaker cut."], "geometry": {"relation": "The upper grain is the lower one turned by 180° about the boundary's normal.", "disorientation_deg": 92, "lower_grain's_directions": {"x": "[1-210]", "y": "[30-3-4]"}, "r²SCAN_lattice_constants_A": [2.913, 2.913, 2.836], "in_series": ["twins by 180° on planes through [1-210], at 74° (twice the plane's angle to (0001))", "twins by 180° about the boundary's normal"]}, "boundary_energy_J_m2": {"r²SCAN": 3.346, "PBEsol": 3.302, "RPBE": 3.065}, "work_of_separation_J_m2": {"r²SCAN": 5.03, "PBEsol": 5.54, "RPBE": 4.28}, "agreement": "The methods agree on the sign of the boundary's energy, and span 8% of r²SCAN's value. The methods agree on the sign of the work of separation, and span 25% of r²SCAN's value.", "r²SCAN_plain_faces": {"about": "r²SCAN relaxed the perfect crystal's slab, 14 Å thick or more and in its smallest repeat, at the flat cut on this plane that the potential found weakest. Where the grains' planes differ, it's the mean of their two slabs. The work to those faces is the work of that cleaving less the boundary's energy.", "work_of_cleaving_the_perfect_crystal_J_m2": 8.89, "work_of_separation_to_those_faces_J_m2": 5.54}, "r²SCAN_form": {"about": "A bond joins unlike atoms within 2.75 Å, so any between like atoms go uncounted. An atom is disturbed if its nearest shells, of twelve or more atoms, lie, as a root mean square, over a tenth of the shortest bond from their places in either grain. A hole's radius is the distance from its middle to the nearest nucleus. Counts are for one boundary.", "excess_volume_A3_per_A2": 0.12, "repeat_in_coincidence_cells": 1, "repeat's_area_A2": 27.5, "the_boundary's_plane_is": "no mirror or glide plane", "disturbed_atoms_per_nm2": 43.6, "net_bonds_missing_per_nm2": 10.9, "bonds_cut_in_separation_per_nm2": 32.7, "shortest_distances_A": {"bicrystal": {"C–C": 1.58, "C–W": 2.06, "W–W": 2.54}, "bulk": {"C–C": 2.84, "C–W": 2.2, "W–W": 2.84}}, "roomiest_hole's_radius_A": {"bicrystal": 1.9, "bulk": 1.82}}, "r²SCAN_sites": {"about": "The 12 most disturbed of the boundary's unlike sites, and then the bulk's.", "columns": ["element", "height_over_the_boundary_A", "in_each_repeat", "bonds", "shortest_bond_A", "mean_bond_A", "voronoi_volume_A3", "bader_charge_e"], "rows": [["C", -0.22, 1, 4, 2.06, 2.16, 10.6, -1.06], ["W", -0.55, 1, 5, 2.08, 2.18, 11.1, 1.14], ["C", 1.18, 1, 5, 2.18, 2.22, 9.9, -1.11], ["W", -1.18, 1, 6, 2.16, 2.25, 11.1, 1.44], ["W", 0.54, 1, 5, 2.14, 2.19, 10.9, 1.21], ["W", 1.17, 1, 6, 2.06, 2.16, 10.6, 1.63], ["C", -1.07, 1, 7, 2.2, 2.26, 10.3, -1.58], ["C", 0.51, 1, 6, 2.14, 2.22, 10.7, -1.49], ["W", 1.93, 1, 5, 2.2, 2.2, 11.4, 1.23], ["C", -2.0, 1, 5, 2.11, 2.14, 10.9, -1.4], ["W", -1.92, 1, 6, 2.14, 2.22, 10.7, 1.45], ["C", 2.11, 1, 6, 2.14, 2.18, 10.3, -1.52], ["W", "bulk", null, 6, 2.2, 2.2, 10.4, 1.49], ["C", "bulk", null, 6, 2.2, 2.2, 10.4, -1.49]]}, "r²SCAN_other_forms": [{"repeat_in_coincidence_cells": 1, "boundary_energy_J_m2": 3.632, "excess_volume_A3_per_A2": 0.29}, {"repeat_in_coincidence_cells": 1, "boundary_energy_J_m2": 3.653, "excess_volume_A3_per_A2": 0.3}], "r²SCAN_structure": {"about": "The relaxed bicrystal, in Cartesian Å. One boundary lies at z = 12.98, and the other at about 0.", "cell": [[2.913, 0.0, 0.0], [-1.456, 9.457, 0.0], [0.0, 0.0, 25.962]], "atoms": ["C 0.73 2.80 0.51", "W 0.73 4.96 0.54", "W 2.18 1.38 1.17", "C 0.73 8.58 1.18", "W -0.73 7.10 1.93", "C -0.73 4.89 2.11", "W 0.73 3.36 2.73", "C 0.73 1.19 2.80", "W 0.73 9.11 3.40", "C 0.73 6.93 3.56", "W -0.73 5.39 4.21", "C 2.18 3.19 4.35", "W 0.73 1.66 4.97", "C -0.73 8.94 5.05", "W 0.73 7.41 5.70", "C 0.73 5.21 5.84", "W 2.18 3.69 6.49", "C 2.18 1.50 6.60", "W -0.73 9.43 7.22", "C -0.73 7.23 7.34", "W 0.73 5.70 7.98", "C 0.73 3.51 8.13", "W 2.18 1.98 8.76", "C 0.73 9.27 8.85", "W -0.73 7.73 9.47", "C -0.73 5.54 9.63", "W 0.73 4.04 10.27", "C 0.73 1.78 10.36", "C 0.73 7.56 10.98", "W 2.18 0.24 11.06", "W -0.73 6.18 11.80", "C 2.18 3.84 11.92", "W 0.73 2.20 12.43", "C 0.73 0.15 12.76", "C 0.73 6.66 13.49", "W 0.73 4.49 13.52", "W -0.73 8.08 14.15", "C 0.73 0.88 14.16", "W 2.18 2.35 14.91", "C 2.18 4.57 15.09", "W 0.73 6.09 15.71", "C 0.73 8.26 15.78", "W 0.73 0.35 16.38", "C 0.73 2.53 16.54", "W 2.18 4.07 17.20", "C -0.73 6.27 17.33", "W 0.73 7.79 17.95", "C 2.18 0.52 18.03", "W 0.73 2.04 18.68", "C 0.73 4.24 18.83", "W -0.73 5.77 19.47", "C -0.73 7.96 19.58", "W 2.18 0.03 20.20", "C 2.18 2.22 20.32", "W 0.73 3.75 20.96", "C 0.73 5.95 21.11", "W -0.73 7.48 21.74", "C 0.73 0.19 21.83", "W 2.18 1.73 22.45", "C 2.18 3.92 22.61", "W 0.73 5.42 23.25", "C 0.73 7.68 23.34", "C 0.73 1.90 23.97", "W -0.73 9.22 24.04", "W 2.18 3.27 24.78", "C -0.73 5.62 24.90", "W 0.73 7.26 25.41", "C 0.73 9.31 25.75"]}, "notes_on_the_results": {"doubts": ["In r²SCAN the cleaved cell is spin-polarised."]}, "run_times": ["search for the boundary's low forms, on the learned potential NEP89 (in LAMMPS) and the learned potential PET-MAD, 2 runs: 808 to 853 s each on 16 vCPUs (AMD EPYC, Intel Xeon).", "r²SCAN relaxation of the bulk, in our DFT code (2 atoms): 23 s on 16 vCPUs (AMD EPYC).", "r²SCAN relaxation of one form of the boundary, with single points of it and of the perfect crystal, in our DFT code, 3 runs (64 to 68 atoms): 293 to 444 s each on 16 vCPUs (AMD EPYC 9755, Intel Xeon 6975P-C).", "r²SCAN single points of the bicrystal and the perfect crystal, in our DFT code (68 atoms): 894 s on 16 vCPUs (Intel Xeon).", "search for the weakest cut, on the learned potential PET-MAD, 2 runs (68 to 136 atoms): 79 to 142 s each on 16 vCPUs (AMD EPYC).", "r²SCAN relaxation and single point of the cleaved cell, in our DFT code, 2 runs (68 atoms): 3,812 to 8,137 s each on 16 vCPUs (Intel Xeon).", "search for the weakest cut, by annealing on broken bonds and then on the learned potential PET-MAD, 2 runs (68 to 136 atoms): 129 to 385 s each on 16 vCPUs (AMD EPYC, Intel Xeon).", "r²SCAN relaxation and single point of the cleaved cell, in our DFT code, 3 runs (38 to 136 atoms): 53 to 91 s each on one H100.", "r²SCAN single point of the bicrystal, on the k-points of its wider cleaved cell, in our DFT code (68 atoms): 27 s on one H100.", "PBEsol relaxation of the bulk, in our DFT code (2 atoms): 26 s on 16 vCPUs (AMD EPYC).", "PBEsol single points of the bicrystal and the perfect crystal, in our DFT code (68 atoms): 24 s on one H100.", "PBEsol single point of the cleaved cell, in our DFT code (136 atoms): 34 s on one H100.", "PBEsol single point of the bicrystal, on the k-points of its wider cleaved cell, in our DFT code (68 atoms): 16 s on one H100.", "RPBE relaxation of the bulk, in our DFT code (2 atoms): 22 s on 16 vCPUs (AMD EPYC).", "RPBE single points of the bicrystal and the perfect crystal, in our DFT code (68 atoms): 22 s on one H100.", "RPBE single point of the cleaved cell, in our DFT code (136 atoms): 63 s on one H100.", "RPBE single point of the bicrystal, on the k-points of its wider cleaved cell, in our DFT code (68 atoms): 34 s on one H100.", "r²SCAN single points of the bicrystal and the perfect crystal, in our DFT code, 2 runs (64 atoms): 32 to 45 s each on one H100.", "search for the perfect crystal's weakest flat cut, on the learned potential PET-MAD (38 atoms): 28 s on 8 vCPUs (Intel Xeon)."]}